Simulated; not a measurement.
{"material": "Pnnm PtO₂(100) on P2/c MgWO₄(010)", "family": "junctions of semiconductors and insulators", "design": {"substrate": "MgWO4", "film": "PtO2", "fit": 1}, "method": "One abrupt interface between two stoichiometric slabs in vacuum, at 0 K, with the film strained to the substrate. Indices are on the axes of each space group's standard setting. Each crystal was relaxed beforehand in r²SCAN+rVV10 in VASP. The learned potential PET-MAD ranked its faces and endings, and with D3 chose the arrangement, and but for magnetic metals and some other magnets set the film's thinning and inner displacements and each slab's far face, which DFT holds as they are. r²SCAN+rVV10 in our DFT code (PAW, 480 eV, dipole correction) relaxed up to 6 Å on each side of the interface, and the same atoms of each slab alone, for up to three pairs of endings. The values are those of the pair with the highest work of separation less the cost of its two cuts, which is the potential's less what the bare slabs gain in DFT. Band edges are those of the unstrained bulk crystals in HSE06, plus any spin–orbit shift from r²SCAN in VASP, lined up by the atoms' potentials in each slab's middle, and followed to the interface along any field there.", "check_against_measurements": {"summary": "The valence offsets were compared with published measurements on 103 pairs, whatever face was measured, and the conduction offsets on 40, many of them derived from measured gaps. They were 0.91 and 0.93 eV off (root mean square). Half of the valence offsets were within 0.38 eV, but 19 missed by over 1 eV, and the worst by 3.9 eV. Sorted afterwards, those with a face that is said to be made neutral by a partly filled plane, or with a warning of a field, did no better than predicting no change, and those with a gap of over 6 eV were about 1.2 eV off. The work and the dipole are unchecked. About a fifth of the library was added after this comparison: most of its magnets, ordered alloys and semimetals, every crystal of over 24 atoms, and those with Pr, Nd or a noble gas.", "properties": {"valence offset": {"bar": "missed, with a mean error in a change of 0.92 eV, against a bar of 0.35 and 1.76 for predicting no change", "least_change_taken_as_resolved": "0.95 eV"}, "conduction offset": {"bar": "missed, with a mean error in a change of 0.70 eV, against a bar of 0.35 and 1.42 for predicting no change", "least_change_taken_as_resolved": "0.95 eV"}}}, "warnings": ["Nothing tests how far the two crystals would react in time, or whether this interface could be grown. Other faces, endings or oxygen contents can give very different values."], "caution": "Some of these results are doubtful; see the notes after them.", "substrate": {"formula": "MgWO4", "space_group": "P2/c", "lattice_lengths_A": [4.658, 5.651, 4.908], "face": "(010)", "cells_in_the_ending": 1, "outer_planes_before_relaxing": "MgO₂, W at 1.1 Å, O₂ at 1.5 Å, O₂ at 2.7 Å", "on_the_relaxed_bare_face": "each element's outermost atom lies at a depth of 0.0 Å for O, 0.5 Å for Mg and 1.1 Å for W", "hse06_gap_eV": 4.81, "r2scan_rvv10_gap_without_spin_orbit_coupling_eV": 3.78, "spin_orbit_coupling_included": true, "bare_ionisation_energy_eV": 7.97, "bare_electron_affinity_eV": 3.15}, "film": {"formula": "PtO2", "space_group": "Pnnm", "lattice_lengths_A": [4.501, 4.525, 3.154], "face": "(100)", "cells_in_the_ending": 1, "outer_planes_before_relaxing": "O, Pt at 0.6 Å, O at 1.3 Å, O at 2.3 Å", "on_the_relaxed_bare_face": "each element's outermost atom lies at a depth of 0.0 Å for O and 0.9 Å for Pt", "note": "The lattice lengths are the unstrained crystal's, and the bare levels the strained film's.", "hse06_gap_eV": 2.11, "r2scan_rvv10_gap_without_spin_orbit_coupling_eV": 0.87, "spin_orbit_coupling_included": true, "bare_ionisation_energy_eV": 7.98, "bare_electron_affinity_eV": 5.86}, "fit": "3 cells of PtO₂(100) on 2 of MgWO₄(010), with [010] along [100], in 45.7 Å² and 186 atoms; the film is strained by +3.9% and +2.8% in the plane and −4.0% along its normal", "values": {"valence_offset_eV": 1.53, "conduction_offset_eV": -1.17, "work_of_separation_J_per_m2": 0.89, "shortest_distance_across_A": 2.01, "interface_dipole_eV": 1.54, "alignment": "straddling (type I), with the lower conduction edge in PtO₂ and the higher valence edge in PtO₂"}, "standard_errors": {}, "definitions": {"valence_offset_eV": "The film's valence edge less the substrate's.", "conduction_offset_eV": "The film's conduction edge less the substrate's.", "work_of_separation_J_per_m2": "The energy to part the interface into two relaxed slabs, with the film still strained.", "shortest_distance_across_A": "The shortest distance between an atom of the substrate and one of the film.", "interface_dipole_eV": "How far joining raises the film's levels against the substrate's, from where a common vacuum level puts them."}, "search": ["the learned potential PET-MAD, with D3's dispersion, relaxed 32 placings, and has a work of separation of 0.83 J/m² for this one", "MgWO₄ ends, before relaxing and in one cell of its face, in MgO₂, W at 1.1 Å, O₂ at 1.5 Å, O₂ at 2.7 Å", "PtO₂ ends, before relaxing and in one cell of its face, in O, Pt at 0.6 Å, O at 1.3 Å, O at 2.3 Å"], "other_endings": [], "bonding": "shortest distance across 2.01 Å (Pt–O, the film's atom first); contacts within 1.17 times their covalent radii and 0.7 Å of both atoms' shortest: Pt–O 4.4 per nm² at 2.01–2.17 Å, O–Mg 4.4 per nm² at 2.02 Å", "structure": {"cell_A": [[4.658, 0.0, 0.0], [0.075, 9.815, 0.0], [0.0, 0.0, 57.6]], "symbols": "O O Mg W O O O O W Mg O O O O Mg W O O O O W Mg O O O O Mg W O O O O W Mg O O O O Mg W O O O O W Mg O O O O Mg W O O O O W Mg O O O O Mg W O O O O W Mg O O O O Mg W O O O O W Mg O O O O Mg W O O O O W Mg O O O Pt O O Pt O O Pt O O Pt O O Pt O O Pt O O Pt O O Pt O O Pt O O Pt O O Pt O O Pt O O Pt O O Pt O O Pt O O Pt O O Pt O O Pt O O Pt O O Pt O O Pt O O Pt O O Pt O O Pt O O Pt O O Pt O O Pt O O Pt O O Pt O O Pt O", "substrate_atoms": 96, "positions_from_the_learned_potential_A": [[1.24, 4.58, 6.92], [3.47, 2.8, 6.92], [4.66, 1.23, 7.47], [2.35, 3.69, 7.98], [1.31, 2.19, 8.5], [3.35, 0.27, 8.5], [3.37, 2.74, 9.68], [1.34, 4.63, 9.68], [2.34, 1.23, 10.15], [4.69, 3.68, 10.94], [3.53, 0.48, 11.25], [1.15, 1.98, 11.25], [1.16, 4.43, 12.61], [3.55, 2.94, 12.61], [0.01, 1.23, 12.89], [2.36, 3.68, 13.72], [1.33, 2.14, 14.15], [3.35, 0.32, 14.15], [3.36, 2.77, 15.36], [1.35, 4.59, 15.36], [2.34, 1.23, 15.79], [4.69, 3.68, 16.62], [3.53, 0.48, 16.9], [1.14, 1.97, 16.9], [1.16, 4.43, 18.26], [3.55, 2.94, 18.26], [0.01, 1.23, 18.54], [2.36, 3.68, 19.37], [1.33, 2.14, 19.8], [3.35, 0.32, 19.8], [3.36, 2.77, 21.01], [1.35, 4.59, 21.01], [2.34, 1.23, 21.44], [4.69, 3.68, 22.27], [3.53, 0.48, 22.55], [1.14, 1.97, 22.55], [1.11, 4.41, 23.96], [3.5, 2.94, 23.95], [0.06, 1.26, 24.18], [2.35, 3.72, 25.07], [1.29, 2.17, 25.59], [3.35, 0.34, 25.3], [3.32, 2.89, 26.69], [1.28, 4.71, 26.77], [2.5, 1.19, 27.05], [4.66, 3.64, 27.9], [3.97, 0.59, 27.74], [1.67, 1.48, 28.6], [1.27, 9.49, 6.92], [3.5, 7.7, 6.92], [4.7, 6.14, 7.47], [2.39, 8.59, 7.98], [1.35, 7.1, 8.5], [3.39, 5.18, 8.5], [3.41, 7.65, 9.68], [1.37, 9.54, 9.68], [2.38, 6.14, 10.15], [4.72, 8.59, 10.94], [3.56, 5.38, 11.25], [1.18, 6.89, 11.25], [1.2, 9.33, 12.61], [3.59, 7.84, 12.61], [0.05, 6.13, 12.89], [2.39, 8.59, 13.72], [1.37, 7.04, 14.15], [3.38, 5.23, 14.15], [3.4, 7.68, 15.36], [1.39, 9.5, 15.36], [2.38, 6.13, 15.79], [4.72, 8.59, 16.62], [3.57, 5.39, 16.9], [1.18, 6.88, 16.9], [1.2, 9.33, 18.26], [3.59, 7.84, 18.26], [0.05, 6.13, 18.54], [2.39, 8.59, 19.37], [1.37, 7.04, 19.8], [3.38, 5.23, 19.8], [3.4, 7.68, 21.01], [1.39, 9.5, 21.01], [2.38, 6.13, 21.44], [4.72, 8.59, 22.27], [3.57, 5.39, 22.55], [1.18, 6.88, 22.55], [1.21, 9.31, 23.89], [3.61, 7.81, 23.89], [0.06, 6.14, 24.23], [2.42, 8.59, 24.98], [1.39, 7.08, 25.51], [3.33, 5.25, 25.45], [3.54, 7.63, 26.64], [1.57, 9.44, 26.65], [2.41, 6.2, 27.18], [0.19, 8.63, 27.8], [3.49, 5.23, 28.13], [1.58, 7.22, 28.46], [2.5, 7.65, 50.68], [3.33, 9.28, 49.87], [4.4, 7.64, 49.29], [2.03, 9.27, 48.38], [0.97, 7.64, 47.74], [4.57, 9.28, 47.12], [2.25, 7.65, 46.19], [3.31, 9.28, 45.57], [4.38, 7.64, 44.98], [2.06, 9.27, 44.0], [0.97, 7.64, 43.41], [4.56, 9.28, 42.83], [2.22, 7.64, 41.84], [3.31, 9.28, 41.25], [4.38, 7.64, 40.66], [2.06, 9.27, 39.68], [0.97, 7.64, 39.09], [4.56, 9.28, 38.51], [2.22, 7.64, 37.52], [3.31, 9.28, 36.93], [4.38, 7.64, 36.34], [2.06, 9.27, 35.36], [0.97, 7.65, 34.78], [4.56, 9.28, 34.18], [2.25, 7.66, 33.23], [3.31, 9.29, 32.59], [4.45, 7.67, 32.09], [2.07, 9.31, 31.0], [0.95, 7.6, 30.5], [4.66, 9.19, 29.74], [2.45, 1.11, 50.68], [3.28, 2.74, 49.87], [4.35, 1.09, 49.29], [1.98, 2.73, 48.38], [0.92, 1.1, 47.74], [4.52, 2.74, 47.12], [2.2, 1.1, 46.19], [3.26, 2.73, 45.57], [4.33, 1.09, 44.98], [2.01, 2.73, 44.0], [0.92, 1.1, 43.41], [4.51, 2.74, 42.83], [2.17, 1.1, 41.84], [3.26, 2.73, 41.25], [4.33, 1.09, 40.66], [2.01, 2.73, 39.68], [0.92, 1.1, 39.09], [4.51, 2.74, 38.51], [2.17, 1.1, 37.52], [3.26, 2.73, 36.93], [4.33, 1.09, 36.34], [2.01, 2.73, 35.36], [0.92, 1.09, 34.78], [4.52, 2.73, 34.18], [2.17, 1.09, 33.21], [3.25, 2.71, 32.62], [4.35, 1.08, 32.02], [2.02, 2.73, 31.04], [0.84, 1.14, 30.4], [4.58, 2.88, 29.77], [2.48, 4.38, 50.68], [3.3, 6.01, 49.87], [4.37, 4.37, 49.29], [2.0, 6.0, 48.38], [0.94, 4.37, 47.74], [4.55, 6.01, 47.12], [2.22, 4.37, 46.19], [3.29, 6.0, 45.57], [4.35, 4.36, 44.98], [2.03, 6.0, 44.0], [0.94, 4.37, 43.41], [4.54, 6.01, 42.83], [2.19, 4.37, 41.84], [3.29, 6.0, 41.25], [4.35, 4.36, 40.66], [2.03, 6.0, 39.68], [0.94, 4.37, 39.09], [4.54, 6.01, 38.51], [2.19, 4.37, 37.52], [3.29, 6.0, 36.93], [4.35, 4.36, 36.34], [2.03, 6.0, 35.36], [0.95, 4.36, 34.78], [4.56, 6.01, 34.2], [2.2, 4.37, 33.23], [3.31, 6.01, 32.65], [4.32, 4.34, 32.08], [2.09, 5.98, 31.1], [0.96, 4.4, 30.62], [4.59, 5.98, 30.04]], "relaxed_positions_A": [[1.24, 4.58, 6.92], [3.47, 2.8, 6.92], [4.66, 1.23, 7.47], [2.35, 3.69, 7.98], [1.31, 2.19, 8.5], [3.35, 0.27, 8.5], [3.37, 2.74, 9.68], [1.34, 4.63, 9.68], [2.34, 1.23, 10.15], [4.69, 3.68, 10.94], [3.53, 0.48, 11.25], [1.15, 1.98, 11.25], [1.16, 4.43, 12.61], [3.55, 2.94, 12.61], [0.01, 1.23, 12.89], [2.36, 3.68, 13.72], [1.33, 2.14, 14.15], [3.35, 0.32, 14.15], [3.36, 2.77, 15.36], [1.35, 4.59, 15.36], [2.34, 1.23, 15.79], [4.69, 3.68, 16.62], [3.53, 0.48, 16.9], [1.14, 1.97, 16.9], [1.16, 4.43, 18.26], [3.55, 2.94, 18.26], [0.01, 1.23, 18.54], [2.36, 3.68, 19.37], [1.33, 2.14, 19.8], [3.35, 0.32, 19.8], [3.36, 2.77, 21.01], [1.35, 4.59, 21.01], [2.34, 1.23, 21.44], [4.69, 3.68, 22.27], [3.53, 0.48, 22.55], [1.14, 1.97, 22.55], [1.11, 4.41, 23.97], [3.49, 2.94, 23.96], [0.06, 1.26, 24.19], [2.34, 3.71, 25.07], [1.29, 2.17, 25.6], [3.36, 0.33, 25.32], [3.32, 2.88, 26.69], [1.27, 4.71, 26.77], [2.52, 1.18, 27.06], [4.67, 3.63, 27.9], [3.98, 0.59, 27.77], [1.69, 1.49, 28.62], [1.27, 9.49, 6.92], [3.5, 7.7, 6.92], [4.7, 6.14, 7.47], [2.39, 8.59, 7.98], [1.35, 7.1, 8.5], [3.39, 5.18, 8.5], [3.41, 7.65, 9.68], [1.37, 9.54, 9.68], [2.38, 6.14, 10.15], [4.72, 8.59, 10.94], [3.56, 5.38, 11.25], [1.18, 6.89, 11.25], [1.2, 9.33, 12.61], [3.59, 7.84, 12.61], [0.05, 6.13, 12.89], [2.39, 8.59, 13.72], [1.37, 7.04, 14.15], [3.38, 5.23, 14.15], [3.4, 7.68, 15.36], [1.39, 9.5, 15.36], [2.38, 6.13, 15.79], [4.72, 8.59, 16.62], [3.57, 5.39, 16.9], [1.18, 6.88, 16.9], [1.2, 9.33, 18.26], [3.59, 7.84, 18.26], [0.05, 6.13, 18.54], [2.39, 8.59, 19.37], [1.37, 7.04, 19.8], [3.38, 5.23, 19.8], [3.4, 7.68, 21.01], [1.39, 9.5, 21.01], [2.38, 6.13, 21.44], [4.72, 8.59, 22.27], [3.57, 5.39, 22.55], [1.18, 6.88, 22.55], [1.21, 9.32, 23.9], [3.6, 7.81, 23.91], [0.05, 6.14, 24.24], [2.41, 8.59, 25.0], [1.39, 7.08, 25.53], [3.33, 5.25, 25.46], [3.54, 7.62, 26.65], [1.57, 9.44, 26.66], [2.41, 6.19, 27.18], [0.19, 8.62, 27.81], [3.47, 5.21, 28.14], [1.58, 7.22, 28.47], [2.52, 7.64, 50.66], [3.34, 9.27, 49.85], [4.41, 7.63, 49.26], [2.04, 9.27, 48.36], [0.98, 7.64, 47.72], [4.59, 9.28, 47.1], [2.26, 7.64, 46.17], [3.33, 9.27, 45.55], [4.39, 7.63, 44.96], [2.07, 9.26, 43.98], [0.98, 7.64, 43.39], [4.58, 9.28, 42.8], [2.23, 7.64, 41.82], [3.33, 9.27, 41.23], [4.39, 7.63, 40.64], [2.07, 9.26, 39.66], [0.98, 7.64, 39.07], [4.58, 9.28, 38.48], [2.23, 7.64, 37.5], [3.33, 9.27, 36.91], [4.39, 7.63, 36.32], [2.07, 9.26, 35.34], [0.99, 7.64, 34.76], [4.58, 9.28, 34.18], [2.26, 7.65, 33.2], [3.33, 9.28, 32.58], [4.46, 7.67, 32.11], [2.09, 9.31, 30.97], [0.97, 7.59, 30.52], [4.66, 9.16, 29.75], [2.47, 1.1, 50.66], [3.29, 2.73, 49.85], [4.36, 1.09, 49.26], [1.99, 2.72, 48.36], [0.93, 1.09, 47.72], [4.54, 2.73, 47.1], [2.21, 1.1, 46.17], [3.28, 2.73, 45.55], [4.34, 1.09, 44.96], [2.02, 2.72, 43.98], [0.93, 1.09, 43.39], [4.53, 2.73, 42.8], [2.18, 1.1, 41.82], [3.28, 2.73, 41.23], [4.34, 1.09, 40.64], [2.02, 2.72, 39.66], [0.93, 1.09, 39.07], [4.53, 2.73, 38.48], [2.18, 1.1, 37.5], [3.28, 2.73, 36.91], [4.34, 1.09, 36.32], [2.02, 2.72, 35.34], [0.94, 1.09, 34.76], [4.53, 2.72, 34.17], [2.18, 1.08, 33.18], [3.26, 2.7, 32.6], [4.37, 1.07, 32.03], [2.0, 2.73, 31.03], [0.85, 1.13, 30.41], [4.55, 2.87, 29.77], [2.49, 4.37, 50.66], [3.32, 6.0, 49.85], [4.39, 4.36, 49.26], [2.02, 6.0, 48.36], [0.96, 4.36, 47.72], [4.56, 6.0, 47.1], [2.24, 4.37, 46.17], [3.3, 6.0, 45.55], [4.37, 4.36, 44.96], [2.05, 5.99, 43.98], [0.96, 4.36, 43.39], [4.55, 6.01, 42.8], [2.21, 4.37, 41.82], [3.3, 6.0, 41.23], [4.37, 4.36, 40.64], [2.05, 5.99, 39.66], [0.96, 4.36, 39.07], [4.55, 6.01, 38.48], [2.21, 4.37, 37.5], [3.3, 6.0, 36.91], [4.37, 4.36, 36.32], [2.05, 5.99, 35.34], [0.96, 4.36, 34.77], [4.57, 6.01, 34.19], [2.21, 4.37, 33.2], [3.32, 6.01, 32.64], [4.33, 4.33, 32.09], [2.08, 5.96, 31.09], [0.94, 4.4, 30.63], [4.58, 6.0, 30.06]], "largest_force_eV_per_A": 0.016}, "notes_on_the_results": {"warnings": ["Alone, the slab of PtO₂ has states deep in its gap, as a face that isn't fully reconstructed does. Its bare levels, the dipole and the work may therefore be far from a real surface's, and so may the line-up where the crystals hardly bond.", "The crystals have begun to react or mix, and the values include that. These atoms have lost at least half of their shortest bonds to their own crystal, and are bonded to the other: 1 O of MgWO₄ (from Mg to Pt)."]}, "run_times": ["structure search with the learned potential PET-MAD and D3 (186 atoms): 391 s on 16 vCPUs (Intel Xeon).", "r²SCAN+rVV10 potentials and edges of a bulk crystal in our DFT code, 2 runs (6 to 12 atoms): 5 s each on 16 vCPUs (AMD EPYC).", "HSE06 band edges of a bulk crystal in our DFT code, 2 runs (6 to 12 atoms): 6 to 13 s each on 16 vCPUs (AMD EPYC).", "r²SCAN+rVV10 relaxation of a slab in our DFT code, 3 runs (90 to 186 atoms): 89 to 676 s each on 16 vCPUs (AMD EPYC, Intel Xeon).", "r²SCAN+rVV10 single point of a slab in our DFT code, 3 runs (90 to 186 atoms): 57 to 686 s each on 16 vCPUs (Intel Xeon)."]}